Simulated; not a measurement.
{"series": "Adsorption of OHx on TiN(111), with a full layer of O in the places of the next N, and H on one O in three, beyond DFT", "what_changes": "the number of H", "about": "These values are gathered from the members' own records, and the series may have further members that aren't given here. A pair of members is compared in the methods that have both. The methods disagree on it if two put it in opposite orders, each by more than any stated margin, and it's otherwise too close to tell if one is within that margin. Signs are counted likewise. A percentage is null where the mean size is within the margin. Agreement between methods doesn't show that they're right.", "quantities": [{"quantity": "adsorption energy, in eV", "methods_and_checks": ["Plane-wave PAW DFT, with one adsorbate in a periodic slab's cell. A learned potential proposed the poses, r²SCAN+rVV10 relaxed the best, and the other functionals took its lowest structure, which they relaxed again on metals and left as it was elsewhere, so another form may be lower in them. Each value is for the lowest structure found in which the adsorbate stays whole, counted from the clean slab and the free adsorbate, and is negative for binding. A member that reacted in every start, or in effect in its lowest structure, is missing. Reactions weren't searched for and no barrier was calculated, so a member with no remark on a lower product may be only metastable too. Members can also differ in their cell, as each one's coverage shows, and unlike surfaces in their slab's thickness and in how fully they're ended. The methods beyond DFT are single points on r²SCAN+rVV10's structures. The RPA takes the whole slab and PBEsol's orbitals, and rSE adds renormalised single excitations. A CCSD(T)-corrected value is RPA+rSE's on the slab, or failing that r²SCAN+rVV10's, plus CCSD(T)'s difference from it on a capped cluster."], "members": [{"member": "O", "note": "1.1 per nm²; O bonded to the surface's Ti at 1.82 Å, with 3 Ti–N and 2 Ti–O bonds of the slab opened; in r²SCAN+rVV10 its class is unchecked against measurements; in RPA its class is unchecked against measurements", "RPA": -5.38, "r²SCAN+rVV10": -6.28, "rev-vdW-DF2": -6.27, "vdW-DF2": -6.85, "RPBE": -6.19}, {"member": "OH", "note": "1.1 per nm²; O bonded to the surface's Ti at 1.81 Å, with 3 Ti–N bonds of the slab opened; the search also met a lower product of a reaction, at -3.80 eV in r²SCAN+rVV10; in r²SCAN+rVV10 its class is unchecked against measurements; in RPA its class is unchecked against measurements", "RPA": -2.55, "r²SCAN+rVV10": -3.04, "rev-vdW-DF2": -3.09, "vdW-DF2": -3.63, "RPBE": -3.05}, {"member": "H2O", "note": "1.1 per nm²; hydrogen-bonded; in r²SCAN+rVV10 its class is unchecked against measurements; in RPA its class is unchecked against measurements", "RPA": -0.51, "r²SCAN+rVV10": -0.66, "rev-vdW-DF2": -0.6, "vdW-DF2": -0.52}], "agreement": {"margin": 0.05, "all methods": {"on_each_member's_sign": {"agree": 3, "disagree": 0}, "on_each_pair's_order": {"agree": 3, "disagree": 0}}, "r²SCAN+rVV10 against RPA": {"on_each_member's_sign": {"agree": 3, "disagree": 0}, "on_each_pair's_order": {"agree": 3, "disagree": 0}, "mean_difference": -0.513, "mean_absolute_difference_as_percent_of_the_mean_size": 18.2, "mean_absolute_difference_in_changes_between_members_as_percent_of_their_mean_size": 15.4}, "rev-vdW-DF2 against RPA": {"on_each_member's_sign": {"agree": 3, "disagree": 0}, "on_each_pair's_order": {"agree": 3, "disagree": 0}, "mean_difference": -0.507, "mean_absolute_difference_as_percent_of_the_mean_size": 18.0, "mean_absolute_difference_in_changes_between_members_as_percent_of_their_mean_size": 16.4}, "vdW-DF2 against RPA": {"on_each_member's_sign": {"agree": 3, "disagree": 0}, "on_each_pair's_order": {"agree": 3, "disagree": 0}, "mean_difference": -0.853, "mean_absolute_difference_as_percent_of_the_mean_size": 30.3, "mean_absolute_difference_in_changes_between_members_as_percent_of_their_mean_size": 30.0}, "RPBE against RPA": {"on_each_member's_sign": {"agree": 2, "disagree": 0}, "on_each_pair's_order": {"agree": 1, "disagree": 0}, "mean_difference": -0.655, "mean_absolute_difference_as_percent_of_the_mean_size": 16.5, "mean_absolute_difference_in_changes_between_members_as_percent_of_their_mean_size": 11.0}}}]}